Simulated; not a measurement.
{"title": "Electromigration barriers: the Si antisite with a vacancy in Pt2Si", "crystal": {"formula": "Pt2Si", "structure": "space group I4/mmm", "space group": "I4/mmm (139)", "r²SCAN conventional cell's edges in Å, and its angles": [3.944, 3.944, 5.959, 90.0, 90.0, 90.0]}, "method": "Plane-wave PAW DFT in our DFT code, in a periodic cell of 96 sites, at the perfect crystal's lattice at 0 K, with no spin–orbit coupling or zero-point energy. The learned potential PET-MAD proposed the starting structures, and gives none of the values. Structures and vibrations are r²SCAN's, without spin, with 0.25 eV of Gaussian smearing and k-points about 0.20 Å⁻¹ apart. Energies are single points on an interpolated mesh that is three times as fine, extrapolated from 0.15 eV of smearing to none, each with a search for lower electronic and magnetic states at 0.40 Å⁻¹. PBEsol and RPBE take those structures, scaled to their own volumes of the crystal. The smooth cutoff's middle is 570 eV in r²SCAN and 360 eV in the others. Each energy is corrected to zero pressure, by r²SCAN's stress and bulk modulus. The vibrations of form 2, form 3, form 5 and form 4 were run separately, in 86 minutes on an H100, and aren't among its listed runs.", "lab_check": "This method missed its lab check. The main method differed from the measured values of 12 energies of vacancies' formation and migration by 12% on average; 5 elements' activation energies of self-diffusion by 3% on average; 5 elements' diffusion coefficients at high temperatures by a factor of 6.9 on average (all too low); 7 tracers' activation energies in compounds by 27% on average (5 too high); and 4 tracers' diffusion coefficients in compounds by a factor of 110 on average (all too low). Those are in Al, Co, Cu, Mo, MoSi2, Ni2Si, Ni3Al, NiAl, TiAl and W, and we found no firm value for Ru, Rh or Ir. Only the compounds' tracers were outside our limits. Compounds were taken as exactly stoichiometric, though a slight excess of one element can move their energies by more than these misses.", "our_tests": "In r²SCAN, in five or six crystals of high symmetry, cells of over twice the size moved 24 single defects' formation energies by 2% on average (0.13 eV at most), and 10 vacancies' barriers by 2% (0.08 eV). One of those cells' 9 searches for an interstitial missed its lowest form, by 0.2 eV. Denser k-points moved such energies by under 1% on average, and prefactors by up to threefold. A second search, on another potential, repeated 20 of 20 defects' barriers, and VASP's single points differed on 13 by under 1% on average (0.04 eV at most). A search can still miss a lower form or route. ", "about": "As this defect travels it carries 2 Pt atoms the other way and 1 Si atom with it. A migration barrier is the highest saddle of the lowest route found on which the defect advances without end, over the lowest form that has the same atoms, which needn't lie on that route. How much it carries depends on its number too, so the activation energy adds its formation energy, with atoms taken from or given to the bulk. That is an effective energy at 300 °C, with the chemical potentials that the bulk's single defects set at the exact composition. Rates are from classical harmonic transition-state theory, with the forms in equilibrium with each other, and are poor for barriers under about 0.15 eV. All methods use r²SCAN's vibrations of all the free atoms, in which any mode under 1.0 THz counts as that, but for a saddle's unstable one. Diffusion is that of a walk on the listed hops. A hop with no prefactor of its own takes that of r²SCAN's limiting one, and a form with no vibrations of its own takes the entropy of r²SCAN's lowest. The walk's count of parallel paths can be threefold off. The temperatures stand for a working chip, an accelerated test and the hottest step in making its wiring, at zero pressure. The current's force isn't calculated here. Lengths are in Å, volumes in Å³, charges in e and moments in μB. Bader charges are rough, and are left out where the program found their basins unstable.", "search": {"about": "The potential tried hops of near atoms of either element into an empty site, and of two in a chain where one alone fell back. The defect had to stay within about 5 Å across, with at most three further misplaced atoms or empty sites. It sought no saddle over 7 eV. r²SCAN screened the likely hops by single points, and refined the lowest routes by climbing-image elastic bands.", "on the potential": {"forms": 129, "elastic bands": 850}, "in r²SCAN": {"single points": 45, "relaxations": 12, "elastic bands": 9}}, "effective formation energy of its lowest form, eV": {"r²SCAN": 3.61, "PBEsol": 3.64, "RPBE": 3.27, "spread": "0.38 eV, or 11% of their mean size"}, "binding energy of form 1 against its parts far apart (Pt vacancy and Si on Pt's site), in eV, positive if bound": {"r²SCAN": 0.43, "PBEsol": 0.4, "RPBE": 0.4}, "supercell": [[0.0, 0.0, -11.9184], [-7.8876, 7.8876, 5.9592], [7.8876, 7.8876, -5.9592]], "perfect crystal, in r²SCAN": {"Si": {"mean Bader charge": 1.6, "mean Bader volume": 7.7}, "Pt": {"mean Bader charge": -0.8, "mean Bader volume": 19.3}}, "forms, with energies over each method's lowest": [{"form": 1, "energy, eV": {"r²SCAN": 0.0, "PBEsol": 0.0, "RPBE": 0.0}, "in r²SCAN": {"parts": [{"part": "Pt vacancy", "neighbours": {"Si": "2 at 2.33, 2 at 2.40, 1 at 2.83", "Pt": "3 at 2.75, 2 at 2.98"}, "neighbours in the perfect cell": {"Si": "4 at 2.47", "Pt": "4 at 2.79, 2 at 2.98"}, "neighbours' mean Bader charges": {"Si": 1.18, "Pt": -0.97}}, {"part": "Si on Pt's site", "neighbours": {"Si": "2 at 2.48, 2 at 2.56", "Pt": "1 at 2.62, 2 at 2.74, 1 at 2.92, 1 at 2.94"}, "Bader charge": 0.28, "Bader volume": 15.3}], "the parts' distances from each other, from an antisite's lattice site": [2.79], "structure": {"elements, in order": "Si33Pt62", "positions": [[-1.9109, 1.9626, -8.908], [-0.007, 0.1183, -6.033], [1.8532, 1.9794, -8.8645], [3.9277, 3.931, -11.9005], [5.9036, 5.9294, -14.8795], [-4.0249, 3.936, -5.8892], [-1.964, 6.0008, -9.0087], [-1.9624, 1.9648, -2.9848], [0.002, 3.8817, -5.9938], [1.9678, 5.9134, -8.9198], [3.9463, 7.8923, -11.9371], [0.0202, -0.0217, 0.0047], [1.9936, 1.9528, -2.9853], [3.9296, 3.9559, -5.9779], [5.9288, 5.9317, -8.957], [-5.9194, 5.9295, -2.9444], [-3.9455, 7.8741, -5.937], [-1.9768, 9.8573, -8.9408], [-3.9148, 3.9264, 0.0105], [-1.9542, 5.8866, -2.9883], [0.0003, 7.8677, -5.9593], [1.9604, 9.8451, -8.9184], [0.0081, 3.9344, 0.0067], [1.965, 5.9005, -2.9895], [3.9583, 7.894, -5.9501], [-5.902, 5.9172, 2.9578], [-3.958, 7.8917, -0.0354], [-1.9798, 9.8688, -2.9824], [-0.0091, 11.8393, -5.9564], [0.0151, 7.8992, -0.0207], [1.9919, 9.8592, -2.9787], [0.0025, 11.8364, 0.0019], [-2.0008, 3.9737, -7.4558], [-0.0005, 1.9805, -4.4736], [-5.9178, 7.8965, 1.4628], [1.9255, 3.932, -7.4475], [-3.9627, 9.8707, -1.4992], [3.9403, 5.9193, -10.4287], [-1.9752, 11.8348, -4.4694], [5.928, 7.9324, -13.4086], [-0.0107, 13.8218, -7.4398], [-3.9537, 5.919, -4.4384], [-1.9913, 3.9371, -4.5141], [-1.9763, 7.8867, -7.4328], [-0.05, 5.8939, -7.4808], [-1.9394, 3.9115, -1.4862], [0.0319, 1.9404, -1.4901], [-0.0029, 5.8921, -4.4967], [1.9779, 3.938, -4.4742], [1.9768, 7.8855, -7.4334], [3.9585, 5.9325, -7.4527], [3.9305, 9.8496, -10.4047], [5.9156, 7.8953, -10.4502], [-0.0078, 1.9716, -10.425], [-5.9242, 7.8897, -4.4422], [1.9671, 3.9239, -1.4873], [-3.9386, 9.8499, -7.435], [3.9447, 5.9144, -4.4696], [-1.9758, 11.8355, 1.4897], [5.936, 7.8925, -7.4521], [0.01, 13.7979, -1.5039], [-5.9408, 7.9126, -1.4899], [-3.9151, 5.887, -1.4895], [-3.9705, 9.8569, -4.4308], [-1.9723, 7.8846, -4.4541], [-1.9801, 11.8333, -7.4425], [-0.0084, 9.8566, -7.4349], [-3.9471, 5.9261, 1.4594], [-1.9652, 3.9628, 1.5416], [-1.9706, 7.8882, -1.5129], [-0.0004, 5.9047, -1.4954], [0.002, 9.8577, -4.4691], [1.9741, 7.8847, -4.4693], [1.9717, 11.8301, -7.4259], [3.955, 9.8603, -7.4431], [0.0103, 5.9294, -10.4523], [1.9643, 3.944, -10.4064], [1.9746, 7.883, -1.5054], [3.9269, 5.9013, -13.4048], [3.9663, 9.8612, -4.4427], [5.9216, 7.8799, -4.4668], [-5.8695, 7.8418, 4.469], [-3.8531, 5.8254, -7.4487], [-3.9393, 9.8649, 1.4691], [-1.9734, 7.9148, 1.4355], [-1.9737, 11.8396, -1.4964], [0.0031, 9.8681, -1.5038], [0.003, 13.83, -4.508], [1.9749, 11.8317, -4.4841], [-0.0022, 9.862, -10.4289], [1.9726, 7.8871, -10.4285], [1.974, 11.8356, -1.5049], [3.9678, 9.9101, -13.3773], [-0.0048, 13.7987, -10.4084], [1.9456, 11.8331, -10.3753]]}}}, {"form": 2, "energy, eV": {"r²SCAN": 0.11, "PBEsol": 0.17, "RPBE": 0.12}, "in r²SCAN": {"parts": ["Pt vacancy", "Pt vacancy", "Si on Pt's site", {"part": "Pt interstitial", "neighbours": {"Si": "1 at 2.26, 1 at 2.42, 2 at 2.50", "Pt": "1 at 2.69, 1 at 2.77, 2 at 2.96"}}], "the parts' distances from each other, from an antisite's lattice site": [3.94, 2.79, 2.21, 2.79, 2.21, 1.71], "its vibrations' entropy over form 1's, with thermal expansion, in k": -0.4, "its share of these defects at 300 °C": 0.05}}, {"form": 3, "energy, eV": {"r²SCAN": 0.12, "PBEsol": 0.13, "RPBE": 0.08}, "in r²SCAN": {"parts": ["Pt vacancy", "Pt vacancy", {"part": "Si interstitial", "neighbours": {"Pt": "2 at 2.33, 2 at 2.48, 2 at 2.68", "Si": "1 at 2.78, 4 at 2.82"}}], "the parts' distances from each other": [3.94, 2.36, 2.36], "its vibrations' entropy over form 1's, with thermal expansion, in k": 0.7, "its share of these defects at 300 °C": 0.07}}, {"form": 4, "energy, eV": {"r²SCAN": 0.19, "PBEsol": 0.15, "RPBE": 0.2}, "in r²SCAN": {"parts": ["Pt vacancy", "Si on Pt's site"], "the parts' distances from each other, from an antisite's lattice site": [4.08], "its vibrations' entropy over form 1's, with thermal expansion, in k": 0.2, "its share of these defects at 300 °C": 0.04}}, {"form": 5, "energy, eV": {"r²SCAN": 0.21, "PBEsol": 0.14, "RPBE": 0.21}, "in r²SCAN": {"parts": ["Pt vacancy", "Si on Pt's site"], "the parts' distances from each other, from an antisite's lattice site": [4.94], "its vibrations' entropy over form 1's, with thermal expansion, in k": 0.5, "its share of these defects at 300 °C": 0.02}}, {"form": 6, "energy, eV": {"r²SCAN": 0.24, "PBEsol": 0.23, "RPBE": 0.23}, "in r²SCAN": {"parts": ["Pt vacancy", "Si on Pt's site"], "the parts' distances from each other, from an antisite's lattice site": [2.98]}}, {"form": 7, "energy, eV": {"r²SCAN": 0.42, "PBEsol": 0.43, "RPBE": 0.37}, "in r²SCAN": {"parts": ["Pt vacancy", "Pt vacancy", {"part": "Si interstitial", "neighbours": {"Si": "1 at 2.33, 1 at 2.39, 2 at 2.97", "Pt": "2 at 2.48, 2 at 2.68"}}], "the parts' distances from each other": [2.79, 1.76, 1.76]}}, {"form": 8, "energy, eV": {"r²SCAN": 0.58, "PBEsol": 0.58, "RPBE": 0.5}, "in r²SCAN": {"parts": ["Pt vacancy", "Pt vacancy", {"part": "Si interstitial", "neighbours": {"Si": "2 at 2.33", "Pt": "4 at 2.52"}}], "the parts' distances from each other": [2.98, 1.88, 1.88]}}, {"form": 9, "energy, eV": {"r²SCAN": 0.62, "PBEsol": 0.64, "RPBE": 0.55}, "in r²SCAN": {"parts": ["Pt vacancy", "Pt vacancy", "Si on Pt's site", {"part": "Pt interstitial", "neighbours": {"Si": "1 at 2.27, 1 at 2.32, 1 at 2.52, 1 at 2.63", "Pt": "1 at 2.70, 1 at 2.74, 1 at 2.84, 1 at 2.92"}}], "the parts' distances from each other, from an antisite's lattice site": [4.08, 2.79, 2.18, 2.98, 2.3, 1.78]}}], "hops, with energies likewise": [{"hop": 1, "from form": 1, "to form": 7, "moves": ["Si goes 1.79 Å, from Pt's site to off the sites"], "saddle, eV": {"r²SCAN": 0.63, "PBEsol": 0.64, "RPBE": 0.55}}, {"hop": 2, "from form": 1, "to form": 2, "moves": ["Pt goes 2.16 Å, from Pt's site to off the sites"], "saddle, eV": {"r²SCAN": 0.78, "PBEsol": 0.89, "RPBE": 0.68}, "r²SCAN Vineyard prefactor from form 1, THz": 0.39}, {"hop": 3, "from form": 8, "to form": 6, "moves": ["Si goes 1.81 Å along about ⟨101⟩, from off the sites to Pt's site"], "saddle, eV": {"r²SCAN": 0.84, "PBEsol": 0.86, "RPBE": 0.74}}, {"hop": 4, "from form": 6, "to form": 6, "moves": ["Si goes 2.28 Å along about ⟨02-1⟩, from Pt's site to Si's site", "Si goes 2.28 Å along about ⟨021⟩, from Si's site to Pt's site"], "saddle, eV": {"r²SCAN": 0.97, "PBEsol": 0.83, "RPBE": 0.88}}, {"hop": 5, "from form": 1, "to form": 9, "moves": ["Pt goes 2.26 Å, from Pt's site to off the sites"], "saddle, eV": {"r²SCAN": 1.11, "PBEsol": 1.18, "RPBE": 0.96}, "r²SCAN Vineyard prefactor from form 1, THz": 1.3}, {"hop": 6, "from form": 6, "to form": 9, "moves": ["Pt goes 2.11 Å, from Pt's site to off the sites"], "saddle, eV": {"r²SCAN": 1.14, "PBEsol": 1.2, "RPBE": 1.01}, "r²SCAN Vineyard prefactor from form 1, THz": 2.0}], "directions": {"in the basal plane": {"the hops in one period of r²SCAN's route, each in some orientation and sense": [2, 2, 1, 1, 2, 2, 1, 1], "limiting hop": {"r²SCAN": 2, "PBEsol": 2, "RPBE": 2}, "migration barrier, eV": {"r²SCAN": 0.78, "PBEsol": 0.89, "RPBE": 0.68, "spread": "0.21 eV, or 27% of their mean size"}, "activation energy, with its formation, eV": {"r²SCAN": 4.39, "PBEsol": 4.53, "RPBE": 3.95, "spread": "0.59 eV, or 14% of their mean size"}, "r²SCAN migration volume": 5.9, "rates": {"r²SCAN unstable mode, i THz": 1.8, "r²SCAN Vineyard prefactor from form 1, in the fixed cell, THz": 0.39, "prefactor with thermal expansion, as used, THz": 5.1, "log10 of the passages over one such saddle each way, per second, over the number of defects in the lowest form": {"100 °C": {"r²SCAN": 2.2, "PBEsol": 0.7, "RPBE": 3.5, "spread": 2.8}, "300 °C": {"r²SCAN": 5.8, "PBEsol": 4.9, "RPBE": 6.7, "spread": 1.8}, "400 °C": {"r²SCAN": 6.9, "PBEsol": 6.1, "RPBE": 7.6, "spread": 1.5}}}, "log10 of the defect's own diffusion coefficient at 300 °C, in cm²/s": {"r²SCAN": -10.3, "PBEsol": -11.2, "RPBE": -9.4}, "limiting saddle, in r²SCAN": {"moving atoms": [{"element": "Pt", "off the straight line": 0.09, "neighbours": {"Si": "3 at 2.35, 1 at 2.53", "Pt": "1 at 2.68, 1 at 2.77"}, "Bader charge": -1.27, "Bader volume": 22.0}], "structure": {"elements, in order": "Si33Pt62", "positions": [[-1.9555, 1.9431, -9.0221], [-0.0165, 0.1373, -6.021], [1.8814, 1.957, -8.9097], [3.9441, 3.9343, -11.8909], [5.9063, 5.9331, -14.8774], [-4.2179, 3.9496, -5.798], [-2.113, 5.9815, -9.0676], [-1.9555, 1.9753, -3.0017], [0.123, 4.0092, -5.8526], [1.9111, 5.8761, -8.879], [3.9731, 7.9257, -11.9199], [0.0157, -0.0285, -0.0169], [1.9951, 1.9464, -2.9747], [3.9633, 3.9354, -5.967], [5.9188, 5.9236, -8.9558], [-5.9572, 5.9584, -2.9177], [-3.944, 7.8609, -5.9498], [-1.9757, 9.8102, -8.9133], [-3.9264, 3.9267, -0.0366], [-1.9617, 5.9076, -2.9771], [-0.0004, 7.767, -5.9666], [1.9396, 9.79, -8.8727], [0.0181, 3.9281, -0.0286], [2.0178, 5.9359, -2.9426], [3.9396, 7.8788, -5.9897], [-5.9156, 5.9264, 2.9438], [-3.9602, 7.8997, -0.0369], [-1.9628, 9.8494, -2.9931], [-0.0297, 11.8239, -5.9563], [0.0391, 7.9256, -0.018], [2.0005, 9.8638, -3.004], [0.0061, 11.8246, 0.0093], [-2.2226, 4.0237, -7.1328], [0.0095, 2.0081, -4.4833], [-5.9289, 7.9037, 1.4593], [2.0332, 3.8359, -7.4617], [-3.9138, 9.8315, -1.5031], [3.9305, 5.9192, -10.4079], [-1.974, 11.8245, -4.4658], [5.9466, 7.9646, -13.4285], [-0.0262, 13.8342, -7.4213], [-3.9891, 5.9244, -4.3972], [-2.0166, 3.9535, -4.5684], [-1.9474, 7.7862, -7.4264], [-0.2862, 5.1137, -7.8948], [-1.9245, 3.9445, -1.5617], [0.0263, 1.9577, -1.5064], [0.0178, 5.9302, -4.3768], [2.0251, 3.9559, -4.4089], [1.9301, 7.8232, -7.4169], [3.9556, 5.9226, -7.4515], [3.9039, 9.8505, -10.3729], [5.9157, 7.9059, -10.44], [-0.0123, 1.9624, -10.456], [-5.9355, 7.887, -4.457], [1.9915, 3.9318, -1.4753], [-3.9317, 9.8351, -7.429], [3.9635, 5.9129, -4.4705], [-1.9691, 11.819, 1.5078], [5.9371, 7.897, -7.4708], [0.0036, 13.7938, -1.5136], [-5.9552, 7.9365, -1.4812], [-3.9367, 5.8975, -1.5011], [-3.9609, 9.843, -4.4484], [-1.9783, 7.8693, -4.4636], [-1.9767, 11.8202, -7.44], [-0.0257, 9.8065, -7.4114], [-3.9876, 5.9136, 1.4063], [-1.9829, 3.9338, 1.4235], [-1.9532, 7.8749, -1.509], [0.0455, 5.9392, -1.4615], [0.0, 9.8289, -4.491], [1.9867, 7.8786, -4.4706], [1.9433, 11.8195, -7.4051], [3.9626, 9.8676, -7.4585], [-0.0027, 5.9192, -10.5314], [1.9689, 3.9365, -10.4305], [2.0443, 7.9489, -1.4887], [3.9588, 5.9207, -13.3756], [3.9394, 9.8531, -4.5027], [5.9105, 7.8689, -4.5113], [-5.8936, 7.8587, 4.4626], [-3.9381, 5.8337, -7.3987], [-3.9344, 9.8582, 1.4934], [-1.9835, 7.9018, 1.4273], [-1.9634, 11.8298, -1.5016], [0.0109, 9.8622, -1.5123], [-0.0105, 13.8301, -4.5104], [1.9534, 11.8258, -4.5142], [-0.0158, 9.8386, -10.3984], [1.97, 7.8677, -10.4075], [1.9505, 11.8266, -1.5482], [4.0647, 9.9991, -13.3971], [-0.0221, 13.803, -10.4059], [1.8752, 11.8216, -10.2652]]}}}, "along c": {"the hops in one period of r²SCAN's route, each in some orientation and sense": [6, 5, 1, 1, 5, 6, 4], "limiting hop": {"r²SCAN": 6, "PBEsol": 6, "RPBE": 6}, "migration barrier, eV": {"r²SCAN": 1.14, "PBEsol": 1.2, "RPBE": 1.01, "spread": "0.19 eV, or 17% of their mean size"}, "activation energy, with its formation, eV": {"r²SCAN": 4.75, "PBEsol": 4.85, "RPBE": 4.28, "spread": "0.57 eV, or 12% of their mean size"}, "r²SCAN migration volume": 5.0, "rates": {"r²SCAN unstable mode, i THz": 1.8, "r²SCAN Vineyard prefactor from form 1, in the fixed cell, THz": 2.0, "prefactor with thermal expansion, as used, THz": 18.0, "log10 of the passages over one such saddle each way, per second, over the number of defects in the lowest form": {"100 °C": {"r²SCAN": -2.2, "PBEsol": -3.0, "RPBE": -0.4, "spread": 2.6}, "300 °C": {"r²SCAN": 3.2, "PBEsol": 2.7, "RPBE": 4.4, "spread": 1.7}, "400 °C": {"r²SCAN": 4.7, "PBEsol": 4.3, "RPBE": 5.7, "spread": 1.4}}}, "log10 of the defect's own diffusion coefficient at 300 °C, in cm²/s": {"r²SCAN": -12.4, "PBEsol": -13.0, "RPBE": -11.3}, "limiting saddle, in r²SCAN": {"moving atoms": [{"element": "Pt", "off the straight line": 0.01, "neighbours": {"Si": "1 at 2.30, 1 at 2.34, 1 at 2.39, 1 at 2.53", "Pt": "1 at 2.70, 1 at 2.74"}, "Bader charge": -1.31, "Bader volume": 22.0}], "structure": {"elements, in order": "Si33Pt62", "positions": [[-1.8676, 1.9904, -8.9013], [0.1096, -0.0931, -6.1445], [1.8406, 1.9704, -8.8842], [3.9473, 3.9837, -11.8391], [5.8662, 5.8699, -14.9205], [-3.9296, 3.9585, -5.9875], [-1.9954, 5.9311, -8.9484], [-2.0709, 1.8793, -2.8972], [-0.0105, 3.9937, -6.0696], [1.9926, 5.9216, -8.9578], [4.0251, 7.8922, -11.8994], [0.0011, 0.0035, 0.0056], [2.2031, 1.9725, -2.8567], [3.9123, 3.9455, -6.0082], [5.919, 6.0355, -8.9523], [-5.8901, 5.8937, -2.9968], [-3.9242, 7.873, -5.9063], [-1.9881, 9.8676, -8.9338], [-3.9334, 3.9423, 0.0222], [-1.9525, 5.859, -2.9979], [0.0031, 7.887, -5.9545], [1.9588, 9.8729, -8.9362], [-0.0104, 3.931, -0.0036], [1.9618, 5.8637, -2.9678], [3.9166, 7.8767, -5.915], [-5.9316, 5.9652, 2.9531], [-3.9583, 7.8736, -0.0302], [-1.9628, 9.8708, -2.9745], [0.002, 11.8775, -5.9354], [0.0061, 7.8929, -0.0048], [1.9784, 9.8567, -2.9668], [-0.0076, 11.8378, -0.0217], [0.2124, 1.9828, -4.2062], [-1.9509, 3.9431, -7.4752], [-5.9396, 7.9786, 1.4964], [1.9386, 3.9262, -7.4828], [-3.9518, 9.8625, -1.5249], [3.9843, 5.966, -10.4014], [-1.9559, 11.8734, -4.4361], [5.9227, 7.8867, -13.5588], [0.0073, 13.7639, -7.5383], [-3.9336, 5.8967, -4.4715], [-1.9088, 3.879, -4.4952], [-1.9637, 7.8901, -7.4333], [0.0017, 5.9424, -7.5064], [-1.9611, 3.9021, -1.5028], [0.0312, 1.9671, -1.5976], [0.0048, 5.889, -4.4811], [1.8814, 3.8348, -4.5046], [1.9611, 7.8948, -7.4496], [3.9438, 5.9415, -7.4522], [3.8678, 9.9217, -10.4532], [6.2231, 8.7113, -10.9607], [-0.0225, 1.955, -10.4677], [-5.9208, 7.8911, -4.4574], [1.9853, 3.9335, -1.4269], [-3.8756, 9.8698, -7.3071], [3.8859, 5.8606, -4.4795], [-1.9847, 11.8239, 1.4581], [5.9147, 7.8794, -7.3558], [0.0068, 13.8177, -1.4947], [-5.8912, 7.8907, -1.5568], [-3.9091, 5.8797, -1.5016], [-3.9544, 9.869, -4.3984], [-1.9565, 7.8789, -4.4424], [-1.9687, 11.8405, -7.4158], [-0.0047, 9.8736, -7.4352], [-3.9553, 5.9308, 1.4781], [-1.9684, 3.9444, 1.4941], [-1.9673, 7.8791, -1.5038], [0.0046, 5.908, -1.4784], [0.0031, 9.8741, -4.4617], [1.9562, 7.875, -4.4424], [1.9805, 11.8234, -7.4298], [3.9151, 9.8446, -7.3857], [-0.0049, 5.924, -10.439], [1.9425, 3.9284, -10.3983], [1.9931, 7.8844, -1.4702], [3.9271, 5.8973, -13.3809], [3.9585, 9.8541, -4.4242], [5.8919, 7.862, -4.4468], [-5.8964, 7.8957, 4.5231], [-3.9572, 5.9414, -7.4537], [-3.9252, 9.8645, 1.4264], [-1.9776, 7.8934, 1.472], [-1.9761, 11.8576, -1.5172], [0.0026, 9.8639, -1.4943], [-0.0341, 13.8964, -4.467], [1.9737, 11.8444, -4.4596], [-0.0079, 9.8616, -10.4361], [1.9812, 7.8926, -10.4355], [1.9764, 11.8463, -1.5101], [3.9626, 9.8626, -13.4328], [-0.0145, 13.801, -10.4523], [1.9428, 11.853, -10.4464]]}}}}, "for reference, copper's vacancy, calculated alike": {"migration barrier, eV": {"r²SCAN": 0.81, "PBEsol": 0.82, "RPBE": 0.69}, "activation energy, with its formation, eV": {"r²SCAN": 1.96, "PBEsol": 2.07, "RPBE": 1.68}}, "doubts": ["Some of these results are doubtful; see the notes after them."], "notes_on_the_results": {"doubts": ["The potential's search left paths untried or unsettled that might be lower."]}, "run_times": ["r²SCAN relaxation of the crystal, and its stresses in each functional, in our DFT code (3 atoms): 110 s on 16 vCPUs (AMD EPYC).", "r²SCAN relaxation in our DFT code (96 atoms): 26 s on 16 vCPUs (AMD EPYC).", "r²SCAN single point, with a search for lower electronic states, in our DFT code (96 atoms): 532 s on 16 vCPUs (AMD EPYC).", "PBEsol single point, with a search for lower electronic states, in our DFT code (96 atoms): 194 s on 16 vCPUs (AMD EPYC).", "RPBE single point, with a search for lower electronic states, in our DFT code (96 atoms): 178 s on 16 vCPUs (AMD EPYC).", "r²SCAN vibrations in our DFT code, 6 runs (95 to 96 atoms): 18 to 1,907 s each on one H200.", "search for forms and paths on a learned potential (95 atoms): 8,369 s on 16 vCPUs (AMD EPYC).", "r²SCAN single points on proposed structures in our DFT code, 8 runs (95 atoms): 13 to 28 s each on one H200.", "r²SCAN relaxation in our DFT code, 12 runs (95 atoms): 10 to 23 s each on one H200.", "r²SCAN climbing-image elastic band in our DFT code, 9 runs (95 atoms): 33 to 67 s each on one H200.", "r²SCAN single point, with a search for lower electronic states, in our DFT code, 15 runs (95 atoms): 21 to 34 s each on one H200.", "PBEsol single point, with a search for lower electronic states, in our DFT code, 15 runs (95 atoms): 13 to 22 s each on one H200.", "RPBE single point, with a search for lower electronic states, in our DFT code, 15 runs (95 atoms): 14 to 26 s each on one H200."]}